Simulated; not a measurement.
{"series": "Thermal ALD on RuAl(110) from RuF5", "what_changes": "the co-reactant", "about": "These values are gathered from the members' own records, and the series may have further members that aren't given here. A pair of members is compared in the methods that have both. The methods disagree on it if two put it in opposite orders, each by more than any stated margin, and it's otherwise too close to tell if one is within that margin. Signs are counted likewise. A percentage is null where the mean size is within the margin. Agreement between methods doesn't show that they're right.", "quantities": [{"quantity": "the lowest temperature at which the film grows, limited or not, in K", "methods_and_checks": ["Our own mean-field simulations of thermal ALD on one face of the film, every 25 °C from 50 to 650 °C, with rate constants from plane-wave DFT: rev-vdW-DF2's structures and vibrations, and each functional's single points. Doses are 10 Pa of the precursor for 2 s and 100 Pa of each co-reactant for 10 s. optB88-vdW is close kin to rev-vdW-DF2, and RPBE has no dispersion, which can give a molecule a false barrier to landing. The model has only the film's own surface and buries free carbon only where a quantity says so, so it can miss the decomposition that ends a real window. It assumes that by-products never return, so that an uphill cycle can run, that a dose of Si or B limits itself, and that just one layer of a compound film can react in a cycle, and mixes freely. It also assumes that H and a co-reactant's own species don't crowd the precursor's, though in DFT's layers they do. Many windows rest on that, so a note gives rev-vdW-DF2's value with shared crowding where it differs. Each cycle has its own list of steps, whose choice can change a carbon-bearing precursor's growth hundreds of times, and decide whether there is any. A full layer can jam, since a step's products need their whole size in it, which can give a false lack of growth. Growth can be very sensitive to those sizes: making one residue 7% smaller cut one cycle's a hundredfold, and giving fragments that differ only in H their own sizes, in place of one, moved some onsets by over 200 K, in several functionals alike. Growth counts as the film's where it's near its composition, the precursor doesn't go on depositing with its residues, and no one foreign solid stays favoured, with over one atom a nm² of its foreign elements on the face, through all the doses (in unlimited growth, the precursor's) of the last cycle, or of most of the last ones where they swing. One usually is after some dose, so a real film may be impure. Growth doesn't count as self-limited where a longer dose of the precursor, or of a co-reactant with Al or Zn, was found to raise the deposit steeply, to several layers. All four functionals put every checked deposition from a halide, a carbonyl or RuO4 too far uphill, by about half of its enthalpy's mean size, so a lack of growth, or etching, may be false even where they agree. This model missed our pass mark against published processes (70% of each outcome right, and temperatures within 50 K, better than guessing their median and 75% in order). So did an earlier version, whose cases guided its changes. It ran at its own doses, on flat faces, and is fitted to no case, but wasn't built blind to any. Growth counted, self-limited or not, at any temperature that the paper tried, unless one foreign solid stayed favoured. The figures are rev-vdW-DF2's. Its new cases are too few for a pass. Of 6 processes that grew the metal, it grew it in 3, but all of those are just old cases with one more dose. In 6 that grew an oxide or a nitride, it grew no metal, but nothing else either. For 7 precursors, its temperatures of decomposition were a mean 219 K from the published ones (42% of the absolute temperature; +162 K with its sign), or 120 K (23%; +40 K) if their carbon can become graphite, against 85 K for guessing their median. Many of the published ones are only upper bounds, and one is disputed. On the old cases, which are no test of the changes, it grew the metal in 19 of the 24 that did (RPBE in 4, and rev-vdW-DF2 in 2 if every adsorbate crowds every other), and wrongly in 3 of the 11 that didn't. It was off by 78 K (16%; +58 K) in 18 lowest reported temperatures of growth, against 47 K for guessing, and by 267 K (50%; +255 K) in 8 of decomposition, or 126 K (24%; +37 K) with graphite, against 86 K. Temperatures outside 50 to 650 °C count as those ends, and without graphite 9 of the 15 precursors didn't decompose below 650 °C. Most of the processes that grew the metal burn the ligands of Ru, Rh or Ir, and none confirms the model's growth from a chloride, or of a silicide or an aluminide. The model also missed our pass mark on published processes for Co, Cu, Ni, Pt, W and four nitrides, with no silicide or aluminide among them. They were listed beforehand, but the model was then changed after runs on closely related cycles, and a few weren't calculated. In rev-vdW-DF2 it grew the metal in 13 of 15 that did (7 if every adsorbate crowds every other, and 4 in RPBE), though two of those were only a Cu precursor's own decomposition. The count stayed at 13 until more of nitrogen's steps were added, which made it 14, but that came after these results had been seen, so the gain is no test. It grew the metal in just 2 of 12 more that had been set aside as poorer tests. It grew a conducting nitride in 2 of 10 that did, and only from 450 °C. Of 28 that gave an oxide, another nitride or nothing, it wrongly grew the conductor in 11 (4 with that crowding), and nothing in 14. With O₂ or O₃ as the only co-reactant, all 12 processes of Co, Cu, Ni and W really gave oxides, but it gave the metal in 7. It was off by a mean 122 K (23% of the absolute temperature; +89 K with its sign) in 11 lowest reported temperatures of growth, most of all on the nitrides, against 79 K for guessing their median. In 11 temperatures of decomposition, many only bounds and none on Cu or Ni, it was off by 264 K (51%; +264 K), or 135 K (26%; +84 K) with graphite, against 66 K. Those figures count as 650 °C the 2 that didn't grow below that, and the 7 that didn't decompose (1 with graphite)."], "members": [{"member": "Al(C2H5)3", "note": "None up to 923 K in rev-vdW-DF2, r²SCAN+rVV10, optB88-vdW and RPBE. The cycles already deposit from 498 K in RPBE (solid C), and only the favouring of that solid keeps this from counting. How much of it would form wasn't calculated. AlF or AlF3 leaves as fast as its vapour pressure in the model allows at 375 to 500 °C in rev-vdW-DF2; 425 and 500 to 650 °C in r²SCAN+rVV10; 250 and 400 to 550 °C in optB88-vdW; 150 to 200 °C in RPBE. That rate is an upper bound, and the pressure can be several powers of ten off, so any etching, onset or end of growth there is unsure. At 300 °C in rev-vdW-DF2; 350 °C in optB88-vdW, where no growth is given, Ru starts to deposit within 200 more cycles, though perhaps not as the pure film. A functional was run so long at one temperature at most, so growth may start late at others too. At 350 to 400 °C in rev-vdW-DF2; 175 °C in RPBE the cycles don't settle, but swing, and their mean is given. Such swings need the model's uniform layer, and may not be real. In rev-vdW-DF2 at 400 °C a dose converts or removes nearly all of the main solid in the one layer within reach, so with a deeper reach it might go on."}, {"member": "Al(CH3)2Cl and then H2", "note": "None up to 923 K in rev-vdW-DF2, optB88-vdW and RPBE. The cycles already deposit from 548 K in rev-vdW-DF2 (solid AlF3), 548 K in optB88-vdW (solid AlF3) and 448 K in RPBE (solid C), and only the favouring of that solid keeps this from counting. How much of it would form wasn't calculated. No calculated solid limits how fast AlHF2 can leave, so that volatility is assumed. AlClF2 or AlF or AlF3 or RuF4 (which is assumed to be as volatile as RhF4) leaves as fast as its vapour pressure in the model allows at 100 to 125 and 275 to 500 °C in rev-vdW-DF2; 175 to 200, 325 to 350 and 425 to 650 °C in r²SCAN+rVV10; 150 to 175, 275 to 350 and 425 to 550 °C in optB88-vdW; 150 to 175 °C in RPBE. That rate is an upper bound, and the pressure can be several powers of ten off, so any etching, onset or end of growth there is unsure. At 225 to 300 °C in rev-vdW-DF2; 375 to 400 °C in r²SCAN+rVV10; 250 to 300 and 375 to 400 °C in optB88-vdW the cycles don't settle, but swing, and their mean is given. Such swings need the model's uniform layer, and may not be real. In rev-vdW-DF2 at 225 to 400 °C a dose converts or removes nearly all of the main solid in the one layer within reach, so with a deeper reach it might go on.", "r²SCAN+rVV10": 648.0}, {"member": "Al(CH3)3", "note": "None up to 923 K in rev-vdW-DF2, r²SCAN+rVV10, optB88-vdW and RPBE. The cycles already deposit from 573 K in RPBE (solid C), and only the favouring of that solid keeps this from counting. How much of it would form wasn't calculated. AlF or AlF3 leaves as fast as its vapour pressure in the model allows at 375 to 500 °C in rev-vdW-DF2; 425 and 500 to 650 °C in r²SCAN+rVV10; 250 and 400 to 550 °C in optB88-vdW; 150 to 200 °C in RPBE. That rate is an upper bound, and the pressure can be several powers of ten off, so any etching, onset or end of growth there is unsure. At 350 °C in rev-vdW-DF2; 400 °C in optB88-vdW; 150 °C in RPBE the cycles don't settle, but swing, and their mean is given. Such swings need the model's uniform layer, and may not be real. In rev-vdW-DF2 at 375 to 400 °C a dose converts or removes nearly all of the main solid in the one layer within reach, so with a deeper reach it might go on."}, {"member": "Al(CH3)3 and then H2", "note": "None up to 923 K in rev-vdW-DF2, optB88-vdW and RPBE. The cycles already deposit from 548 K in RPBE (solid C), and only the favouring of that solid keeps this from counting. How much of it would form wasn't calculated. AlF or AlF3 or RuF4 (which is assumed to be as volatile as RhF4) leaves as fast as its vapour pressure in the model allows at 100 to 125 and 325 to 500 °C in rev-vdW-DF2; 175 to 200 and 425 to 650 °C in r²SCAN+rVV10; 150 to 175, 325 to 350 and 425 to 550 °C in optB88-vdW; 150 to 200 °C in RPBE. That rate is an upper bound, and the pressure can be several powers of ten off, so any etching, onset or end of growth there is unsure. At 375 to 400 °C in r²SCAN+rVV10; 150 °C in RPBE the cycles don't settle, but swing, and their mean is given. Such swings need the model's uniform layer, and may not be real. In rev-vdW-DF2 at 325 and 375 to 400 °C a dose converts or removes nearly all of the main solid in the one layer within reach, so with a deeper reach it might go on.", "r²SCAN+rVV10": 648.0}, {"member": "Al(CH3CH(CH2)CH3)3", "note": "None up to 923 K in rev-vdW-DF2, r²SCAN+rVV10, optB88-vdW and RPBE. AlF or AlF3 leaves as fast as its vapour pressure in the model allows at 375 to 500 °C in rev-vdW-DF2; 425 and 500 to 650 °C in r²SCAN+rVV10; 250 and 400 to 550 °C in optB88-vdW; 150 °C in RPBE. That rate is an upper bound, and the pressure can be several powers of ten off, so any etching, onset or end of growth there is unsure. At 375 °C in rev-vdW-DF2 the cycles don't settle, but swing, and their mean is given. Such swings need the model's uniform layer, and may not be real. In rev-vdW-DF2 at 375 to 400 °C a dose converts or removes nearly all of the main solid in the one layer within reach, so with a deeper reach it might go on."}, {"member": "Al(N(CH3)2)3 and then H2", "note": "None up to 923 K in rev-vdW-DF2, r²SCAN+rVV10, optB88-vdW and RPBE. The cycles already deposit from 673 K in optB88-vdW (solid AlF3), and only the favouring of that solid keeps this from counting. How much of it would form wasn't calculated. AlF or AlF3 or RuF4 (which is assumed to be as volatile as RhF4) leaves as fast as its vapour pressure in the model allows at 100 to 125 and 375 to 500 °C in rev-vdW-DF2; 175 to 200, 425 and 475 to 650 °C in r²SCAN+rVV10; 150 to 175 and 400 to 550 °C in optB88-vdW; 150 °C in RPBE. That rate is an upper bound, and the pressure can be several powers of ten off, so any etching, onset or end of growth there is unsure. In rev-vdW-DF2 at 325 to 400 °C a dose converts or removes nearly all of the main solid in the one layer within reach, so with a deeper reach it might go on."}, {"member": "AlCl3 and then H2", "note": "None up to 923 K in rev-vdW-DF2, r²SCAN+rVV10, optB88-vdW and RPBE. AlCl2F or AlF or AlF3 or RuF4 (which is assumed to be as volatile as RhF4) leaves as fast as its vapour pressure in the model allows at 100 to 125 and 375 °C in rev-vdW-DF2; 175 to 200, 425 and 500 °C in r²SCAN+rVV10; 150 to 175 and 425 °C in optB88-vdW; 150 °C in RPBE. That rate is an upper bound, and the pressure can be several powers of ten off, so any etching, onset or end of growth there is unsure. "}, {"member": "AlH(CH3)2", "note": "None up to 923 K in rev-vdW-DF2, r²SCAN+rVV10 and optB88-vdW. No calculated solid limits how fast AlHF2 can leave, so that volatility is assumed. AlF or AlF3 leaves as fast as its vapour pressure in the model allows at 300 to 500 °C in rev-vdW-DF2; 425 to 650 °C in r²SCAN+rVV10; 250, 300 to 350 and 400 to 550 °C in optB88-vdW; 150 to 225 °C in RPBE. That rate is an upper bound, and the pressure can be several powers of ten off, so any etching, onset or end of growth there is unsure. At 300 °C in rev-vdW-DF2; 300 and 375 to 400 °C in optB88-vdW the cycles don't settle, but swing, and their mean is given. Such swings need the model's uniform layer, and may not be real. In rev-vdW-DF2 at 300 to 400 °C a dose converts or removes nearly all of the main solid in the one layer within reach, so with a deeper reach it might go on.", "RPBE": 473.0}, {"member": "AlH3(N(CH3)3)", "note": "None up to 923 K in rev-vdW-DF2, r²SCAN+rVV10, optB88-vdW and RPBE. No calculated solid limits how fast AlHF2 can leave, so that volatility is assumed. AlF or AlF3 leaves as fast as its vapour pressure in the model allows at 300 to 500 °C in rev-vdW-DF2; 425 to 650 °C in r²SCAN+rVV10; 250, 300 to 325 and 400 to 550 °C in optB88-vdW; 150 to 225 °C in RPBE. That rate is an upper bound, and the pressure can be several powers of ten off, so any etching, onset or end of growth there is unsure. At 300 to 325 °C in rev-vdW-DF2; 300 and 400 °C in optB88-vdW; 175 to 200 °C in RPBE the cycles don't settle, but swing, and their mean is given. Such swings need the model's uniform layer, and may not be real. In rev-vdW-DF2 at 300 to 400 °C a dose converts or removes nearly all of the main solid in the one layer within reach, so with a deeper reach it might go on."}]}, {"quantity": "the width of the film's window of self-limited growth up to 400 °C, in K (25 for each temperature in it)", "methods_and_checks": ["Our own mean-field simulations of thermal ALD on one face of the film, every 25 °C from 50 to 650 °C, with rate constants from plane-wave DFT: rev-vdW-DF2's structures and vibrations, and each functional's single points. Doses are 10 Pa of the precursor for 2 s and 100 Pa of each co-reactant for 10 s. optB88-vdW is close kin to rev-vdW-DF2, and RPBE has no dispersion, which can give a molecule a false barrier to landing. The model has only the film's own surface and buries free carbon only where a quantity says so, so it can miss the decomposition that ends a real window. It assumes that by-products never return, so that an uphill cycle can run, that a dose of Si or B limits itself, and that just one layer of a compound film can react in a cycle, and mixes freely. It also assumes that H and a co-reactant's own species don't crowd the precursor's, though in DFT's layers they do. Many windows rest on that, so a note gives rev-vdW-DF2's value with shared crowding where it differs. Each cycle has its own list of steps, whose choice can change a carbon-bearing precursor's growth hundreds of times, and decide whether there is any. A full layer can jam, since a step's products need their whole size in it, which can give a false lack of growth. Growth can be very sensitive to those sizes: making one residue 7% smaller cut one cycle's a hundredfold, and giving fragments that differ only in H their own sizes, in place of one, moved some onsets by over 200 K, in several functionals alike. Growth counts as the film's where it's near its composition, the precursor doesn't go on depositing with its residues, and no one foreign solid stays favoured, with over one atom a nm² of its foreign elements on the face, through all the doses (in unlimited growth, the precursor's) of the last cycle, or of most of the last ones where they swing. One usually is after some dose, so a real film may be impure. Growth doesn't count as self-limited where a longer dose of the precursor, or of a co-reactant with Al or Zn, was found to raise the deposit steeply, to several layers. All four functionals put every checked deposition from a halide, a carbonyl or RuO4 too far uphill, by about half of its enthalpy's mean size, so a lack of growth, or etching, may be false even where they agree. This model missed our pass mark against published processes (70% of each outcome right, and temperatures within 50 K, better than guessing their median and 75% in order). So did an earlier version, whose cases guided its changes. It ran at its own doses, on flat faces, and is fitted to no case, but wasn't built blind to any. Growth counted, self-limited or not, at any temperature that the paper tried, unless one foreign solid stayed favoured. The figures are rev-vdW-DF2's. Its new cases are too few for a pass. Of 6 processes that grew the metal, it grew it in 3, but all of those are just old cases with one more dose. In 6 that grew an oxide or a nitride, it grew no metal, but nothing else either. For 7 precursors, its temperatures of decomposition were a mean 219 K from the published ones (42% of the absolute temperature; +162 K with its sign), or 120 K (23%; +40 K) if their carbon can become graphite, against 85 K for guessing their median. Many of the published ones are only upper bounds, and one is disputed. On the old cases, which are no test of the changes, it grew the metal in 19 of the 24 that did (RPBE in 4, and rev-vdW-DF2 in 2 if every adsorbate crowds every other), and wrongly in 3 of the 11 that didn't. It was off by 78 K (16%; +58 K) in 18 lowest reported temperatures of growth, against 47 K for guessing, and by 267 K (50%; +255 K) in 8 of decomposition, or 126 K (24%; +37 K) with graphite, against 86 K. Temperatures outside 50 to 650 °C count as those ends, and without graphite 9 of the 15 precursors didn't decompose below 650 °C. Most of the processes that grew the metal burn the ligands of Ru, Rh or Ir, and none confirms the model's growth from a chloride, or of a silicide or an aluminide. The model also missed our pass mark on published processes for Co, Cu, Ni, Pt, W and four nitrides, with no silicide or aluminide among them. They were listed beforehand, but the model was then changed after runs on closely related cycles, and a few weren't calculated. In rev-vdW-DF2 it grew the metal in 13 of 15 that did (7 if every adsorbate crowds every other, and 4 in RPBE), though two of those were only a Cu precursor's own decomposition. The count stayed at 13 until more of nitrogen's steps were added, which made it 14, but that came after these results had been seen, so the gain is no test. It grew the metal in just 2 of 12 more that had been set aside as poorer tests. It grew a conducting nitride in 2 of 10 that did, and only from 450 °C. Of 28 that gave an oxide, another nitride or nothing, it wrongly grew the conductor in 11 (4 with that crowding), and nothing in 14. With O₂ or O₃ as the only co-reactant, all 12 processes of Co, Cu, Ni and W really gave oxides, but it gave the metal in 7. It was off by a mean 122 K (23% of the absolute temperature; +89 K with its sign) in 11 lowest reported temperatures of growth, most of all on the nitrides, against 79 K for guessing their median. In 11 temperatures of decomposition, many only bounds and none on Cu or Ni, it was off by 264 K (51%; +264 K), or 135 K (26%; +84 K) with graphite, against 66 K. Those figures count as 650 °C the 2 that didn't grow below that, and the 7 that didn't decompose (1 with graphite)."], "members": [{"member": "Al(C2H5)3", "note": "AlF or AlF3 leaves as fast as its vapour pressure in the model allows at 375 to 500 °C in rev-vdW-DF2; 425 and 500 to 650 °C in r²SCAN+rVV10; 250 and 400 to 550 °C in optB88-vdW; 150 to 200 °C in RPBE. That rate is an upper bound, and the pressure can be several powers of ten off, so any etching, onset or end of growth there is unsure. At 300 °C in rev-vdW-DF2; 350 °C in optB88-vdW, where no growth is given, Ru starts to deposit within 200 more cycles, though perhaps not as the pure film. A functional was run so long at one temperature at most, so growth may start late at others too. At 350 to 400 °C in rev-vdW-DF2; 175 °C in RPBE the cycles don't settle, but swing, and their mean is given. Such swings need the model's uniform layer, and may not be real. In rev-vdW-DF2 at 400 °C a dose converts or removes nearly all of the main solid in the one layer within reach, so with a deeper reach it might go on.", "rev-vdW-DF2": 0.0, "r²SCAN+rVV10": 0.0, "optB88-vdW": 0.0, "RPBE": 0.0}, {"member": "Al(CH3)2Cl and then H2", "note": "No calculated solid limits how fast AlHF2 can leave, so that volatility is assumed. AlClF2 or AlF or AlF3 or RuF4 (which is assumed to be as volatile as RhF4) leaves as fast as its vapour pressure in the model allows at 100 to 125 and 275 to 500 °C in rev-vdW-DF2; 175 to 200, 325 to 350 and 425 to 650 °C in r²SCAN+rVV10; 150 to 175, 275 to 350 and 425 to 550 °C in optB88-vdW; 150 to 175 °C in RPBE. That rate is an upper bound, and the pressure can be several powers of ten off, so any etching, onset or end of growth there is unsure. At 225 to 300 °C in rev-vdW-DF2; 375 to 400 °C in r²SCAN+rVV10; 250 to 300 and 375 to 400 °C in optB88-vdW the cycles don't settle, but swing, and their mean is given. Such swings need the model's uniform layer, and may not be real. In rev-vdW-DF2 at 225 to 400 °C a dose converts or removes nearly all of the main solid in the one layer within reach, so with a deeper reach it might go on.", "rev-vdW-DF2": 0.0, "r²SCAN+rVV10": 50.0, "optB88-vdW": 0.0, "RPBE": 0.0}, {"member": "Al(CH3)3", "note": "AlF or AlF3 leaves as fast as its vapour pressure in the model allows at 375 to 500 °C in rev-vdW-DF2; 425 and 500 to 650 °C in r²SCAN+rVV10; 250 and 400 to 550 °C in optB88-vdW; 150 to 200 °C in RPBE. That rate is an upper bound, and the pressure can be several powers of ten off, so any etching, onset or end of growth there is unsure. At 350 °C in rev-vdW-DF2; 400 °C in optB88-vdW; 150 °C in RPBE the cycles don't settle, but swing, and their mean is given. Such swings need the model's uniform layer, and may not be real. In rev-vdW-DF2 at 375 to 400 °C a dose converts or removes nearly all of the main solid in the one layer within reach, so with a deeper reach it might go on.", "rev-vdW-DF2": 0.0, "r²SCAN+rVV10": 0.0, "optB88-vdW": 0.0, "RPBE": 0.0}, {"member": "Al(CH3)3 and then H2", "note": "AlF or AlF3 or RuF4 (which is assumed to be as volatile as RhF4) leaves as fast as its vapour pressure in the model allows at 100 to 125 and 325 to 500 °C in rev-vdW-DF2; 175 to 200 and 425 to 650 °C in r²SCAN+rVV10; 150 to 175, 325 to 350 and 425 to 550 °C in optB88-vdW; 150 to 200 °C in RPBE. That rate is an upper bound, and the pressure can be several powers of ten off, so any etching, onset or end of growth there is unsure. At 375 to 400 °C in r²SCAN+rVV10; 150 °C in RPBE the cycles don't settle, but swing, and their mean is given. Such swings need the model's uniform layer, and may not be real. In rev-vdW-DF2 at 325 and 375 to 400 °C a dose converts or removes nearly all of the main solid in the one layer within reach, so with a deeper reach it might go on.", "rev-vdW-DF2": 0.0, "r²SCAN+rVV10": 0.0, "optB88-vdW": 0.0, "RPBE": 0.0}, {"member": "Al(CH3CH(CH2)CH3)3", "note": "AlF or AlF3 leaves as fast as its vapour pressure in the model allows at 375 to 500 °C in rev-vdW-DF2; 425 and 500 to 650 °C in r²SCAN+rVV10; 250 and 400 to 550 °C in optB88-vdW; 150 °C in RPBE. That rate is an upper bound, and the pressure can be several powers of ten off, so any etching, onset or end of growth there is unsure. At 375 °C in rev-vdW-DF2 the cycles don't settle, but swing, and their mean is given. Such swings need the model's uniform layer, and may not be real. In rev-vdW-DF2 at 375 to 400 °C a dose converts or removes nearly all of the main solid in the one layer within reach, so with a deeper reach it might go on.", "rev-vdW-DF2": 0.0, "r²SCAN+rVV10": 0.0, "optB88-vdW": 0.0, "RPBE": 0.0}, {"member": "Al(N(CH3)2)3 and then H2", "note": "AlF or AlF3 or RuF4 (which is assumed to be as volatile as RhF4) leaves as fast as its vapour pressure in the model allows at 100 to 125 and 375 to 500 °C in rev-vdW-DF2; 175 to 200, 425 and 475 to 650 °C in r²SCAN+rVV10; 150 to 175 and 400 to 550 °C in optB88-vdW; 150 °C in RPBE. That rate is an upper bound, and the pressure can be several powers of ten off, so any etching, onset or end of growth there is unsure. In rev-vdW-DF2 at 325 to 400 °C a dose converts or removes nearly all of the main solid in the one layer within reach, so with a deeper reach it might go on.", "rev-vdW-DF2": 0.0, "r²SCAN+rVV10": 0.0, "optB88-vdW": 0.0, "RPBE": 0.0}, {"member": "AlCl3 and then H2", "note": "AlCl2F or AlF or AlF3 or RuF4 (which is assumed to be as volatile as RhF4) leaves as fast as its vapour pressure in the model allows at 100 to 125 and 375 °C in rev-vdW-DF2; 175 to 200, 425 and 500 °C in r²SCAN+rVV10; 150 to 175 and 425 °C in optB88-vdW; 150 °C in RPBE. That rate is an upper bound, and the pressure can be several powers of ten off, so any etching, onset or end of growth there is unsure. ", "rev-vdW-DF2": 0.0, "r²SCAN+rVV10": 0.0, "optB88-vdW": 0.0, "RPBE": 0.0}, {"member": "AlH(CH3)2", "note": "No calculated solid limits how fast AlHF2 can leave, so that volatility is assumed. AlF or AlF3 leaves as fast as its vapour pressure in the model allows at 300 to 500 °C in rev-vdW-DF2; 425 to 650 °C in r²SCAN+rVV10; 250, 300 to 350 and 400 to 550 °C in optB88-vdW; 150 to 225 °C in RPBE. That rate is an upper bound, and the pressure can be several powers of ten off, so any etching, onset or end of growth there is unsure. At 300 °C in rev-vdW-DF2; 300 and 375 to 400 °C in optB88-vdW the cycles don't settle, but swing, and their mean is given. Such swings need the model's uniform layer, and may not be real. In rev-vdW-DF2 at 300 to 400 °C a dose converts or removes nearly all of the main solid in the one layer within reach, so with a deeper reach it might go on.", "rev-vdW-DF2": 0.0, "r²SCAN+rVV10": 0.0, "optB88-vdW": 0.0, "RPBE": 0.0}, {"member": "AlH3(N(CH3)3)", "note": "No calculated solid limits how fast AlHF2 can leave, so that volatility is assumed. AlF or AlF3 leaves as fast as its vapour pressure in the model allows at 300 to 500 °C in rev-vdW-DF2; 425 to 650 °C in r²SCAN+rVV10; 250, 300 to 325 and 400 to 550 °C in optB88-vdW; 150 to 225 °C in RPBE. That rate is an upper bound, and the pressure can be several powers of ten off, so any etching, onset or end of growth there is unsure. At 300 to 325 °C in rev-vdW-DF2; 300 and 400 °C in optB88-vdW; 175 to 200 °C in RPBE the cycles don't settle, but swing, and their mean is given. Such swings need the model's uniform layer, and may not be real. In rev-vdW-DF2 at 300 to 400 °C a dose converts or removes nearly all of the main solid in the one layer within reach, so with a deeper reach it might go on.", "rev-vdW-DF2": 0.0, "r²SCAN+rVV10": 0.0, "optB88-vdW": 0.0, "RPBE": 0.0}], "agreement": {"margin": 25.0, "all methods but RPBE": {"on_each_member's_sign": {"agree": 0, "disagree": 0, "too_close_to_tell": 9}, "on_each_pair's_order": {"agree": 0, "disagree": 0, "too_close_to_tell": 36}}, "all methods": {"on_each_member's_sign": {"agree": 0, "disagree": 0, "too_close_to_tell": 9}, "on_each_pair's_order": {"agree": 0, "disagree": 0, "too_close_to_tell": 36}}, "r²SCAN+rVV10 against rev-vdW-DF2": {"on_each_member's_sign": {"agree": 0, "disagree": 0, "too_close_to_tell": 9}, "on_each_pair's_order": {"agree": 0, "disagree": 0, "too_close_to_tell": 36}, "mean_difference": 5.56, "mean_absolute_difference_as_percent_of_the_mean_size": null, "mean_absolute_difference_in_changes_between_members_as_percent_of_their_mean_size": null}, "optB88-vdW against rev-vdW-DF2": {"on_each_member's_sign": {"agree": 0, "disagree": 0, "too_close_to_tell": 9}, "on_each_pair's_order": {"agree": 0, "disagree": 0, "too_close_to_tell": 36}, "mean_difference": 0.0, "mean_absolute_difference_as_percent_of_the_mean_size": null, "mean_absolute_difference_in_changes_between_members_as_percent_of_their_mean_size": null}, "RPBE against rev-vdW-DF2": {"on_each_member's_sign": {"agree": 0, "disagree": 0, "too_close_to_tell": 9}, "on_each_pair's_order": {"agree": 0, "disagree": 0, "too_close_to_tell": 36}, "mean_difference": 0.0, "mean_absolute_difference_as_percent_of_the_mean_size": null, "mean_absolute_difference_in_changes_between_members_as_percent_of_their_mean_size": null}}}]}